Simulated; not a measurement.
{"property": "segregation of a dopant, solute or vacancy to a planar fault", "host": "InP", "host_structure": "zinc-blende", "fault": "antiphase boundary on (1 1 0)", "guest": "a vacancy of P, at a charge of +1", "series": ["Guests on sites of P at the antiphase boundary on (1 1 0) in zinc-blende InP"], "definition": "A segregation energy is that of the cell with the guest at a site, less that with it at the reference, 7.3 Å from the fault's middle. A negative one means that the fault binds the guest. The two elements change places across the boundary, so that as built like atoms bond, as many of each. As the clean fault relaxed, its two sides moved 0.7 Å sideways from the ideal structure's. The cell has a uniform background of opposite charge, and no free carriers. The record is for this charge alone, which needn't be the stable one.", "method": "r²SCAN, with plane waves and PAW, in a fixed periodic cell of 192 sites, in which the faults lie 17 Å apart and the guest 11.8 Å from its images. The learned potential PET-MAD, which knows no charge, relaxed 12 starts, with the guest or its neighbours pushed off each site. r²SCAN relaxed every atom, from each ideal site and from a form off it, shaken and without symmetry. The plane waves faded out smoothly about a cutoff of 360 eV, with Gaussian smearing of 0.01 eV, and energies are taken to zero width. The k-mesh was 2×2×1, shifted off Γ. The DFT code's search for lower electronic states ran on each final structure, and included magnetic ones. HSE06 and PBEsol repeated the main sites as single points on r²SCAN's structures, at 300 and 300 eV. The structures were scaled by 0.995 for PBEsol, which brings the pure host to that functional's own volume. There is no spin–orbit coupling, and no vibration or temperature. Neighbours are listed out to 3.12 Å, or to 1.22 times the nearest one's distance if that is more.", "known_errors": "No segregation energy has been checked against a measurement. Wider or longer cells moved ten guests' energies by 0.003 eV (3%) on average, and at most by 0.019. A search with about three times the starts, and harder shakes, changed one of 32 cases drawn at random by over 0.01 eV: an interstitial H, by 0.08. None of those guests had a lone pair.", "segregation_energy_on_the_site_nearest_the_fault's_middle_eV": {"r2SCAN": -0.613, "HSE06": -0.607, "PBEsol": -0.489}, "agreement": "The methods agree on the sign. They span 0.124, or 22% of their mean size.", "sites": [{"height_ang": -1.0, "segregation_energy_eV": {"r2SCAN": -0.613, "HSE06": -0.607, "PBEsol": -0.489}, "r2SCAN": {"without_the_guest": {"neighbours_ang": "1 P at 2.219, 2 In at 2.594, 1 In at 2.616", "bader_charge_e": -0.66}, "neighbours_ang": "1 P at 1.690, 1 In at 2.563, 1 In at 2.588", "gap_on_a_mesh_that_misses_the_band_edges_eV": 0.76}}, {"height_ang": -3.2, "segregation_energy_eV": {"r2SCAN": -0.365, "HSE06": -0.33, "PBEsol": -0.368}, "r2SCAN": {"without_the_guest": {"neighbours_ang": "1 In at 2.545, 3 In at 2.553", "bader_charge_e": -0.98}, "neighbours_ang": "1 In at 1.922, 1 In at 2.126, 2 In at 2.779", "gap_on_a_mesh_that_misses_the_band_edges_eV": 0.69}}, {"height_ang": -5.18, "segregation_energy_eV": {"r2SCAN": 0.007}, "r2SCAN": {"without_the_guest": {"neighbours_ang": "2 In at 2.558, 1 In at 2.564, 1 In at 2.573", "bader_charge_e": -0.97}, "neighbours_ang": "1 In at 2.111, 1 In at 2.217, 1 In at 2.897, 1 In at 2.989", "gap_on_a_mesh_that_misses_the_band_edges_eV": 0.85}}, {"height_ang": -7.35, "role": "the reference", "stands_at_eV": 0.0, "r2SCAN": {"without_the_guest": {"neighbours_ang": "1 In at 2.551, 3 In at 2.559", "bader_charge_e": -0.97}, "neighbours_ang": "1 In at 2.153, 1 In at 2.163, 1 In at 2.860, 1 In at 2.904", "gap_on_a_mesh_that_misses_the_band_edges_eV": 0.91}}], "clean_fault_r2SCAN": {"energy_mJ_per_m2": 469, "expansion_along_the_normal_ang": 0.007, "volume_for_each_site_ang3": 25.77}, "perfect_crystal_r2SCAN": {"space_group": "F-43m (216)", "unstrained_cell_to_which_the_indices_refer": {"a_ang": 5.907, "b_ang": 5.907, "c_ang": 5.907, "alpha": 90.0, "beta": 90.0, "gamma": 90.0}, "bulk_modulus_at_fixed_shape_and_sites_GPa": 68, "unstrained_gap_eV": 1.03}, "structures_r2SCAN": {"about": "The atoms are those nearest the guest, in Å from it, with z along the fault's normal.", "cell_ang": [[0.0, 11.814, 0.0], [-12.53, 0.0, 0.0], [0.0, 0.0, 33.429]], "at_a_height_of_-1.0_ang": ["P -0.007 0.508 1.612", "In -2.075 -1.493 0.182", "In 2.096 -1.510 0.171", "In 0.001 1.847 -2.560", "In 1.920 2.328 1.945", "In -1.926 2.331 1.950", "P -2.048 -2.744 -2.093", "P 2.054 -2.751 -2.102", "In -0.004 -0.571 3.985", "P -4.163 0.023 0.030", "P 4.169 0.024 0.028", "P 0.002 0.050 -4.281", "P -2.132 3.090 -2.204", "P 2.134 3.090 -2.205", "In -2.063 -3.446 2.149", "In 2.062 -3.447 2.151", "P 4.164 0.994 2.010"], "at_the_reference": ["In 1.799 -1.164 0.211", "In 0.151 1.176 1.810", "In 0.020 1.678 -2.316", "In -2.379 -1.660 0.118", "P 2.011 -2.796 -1.872", "P -1.934 2.808 2.104", "P 0.022 -0.003 4.099", "P 4.112 0.018 0.020", "P -2.091 -2.937 -2.027", "P 2.065 -2.885 2.150", "P -2.116 2.963 -1.993", "P 2.078 2.895 2.154", "P 2.130 2.989 -1.994", "P -0.011 -0.005 -4.187", "P -4.230 0.036 0.006", "P -2.080 -2.978 2.227"]}, "run_times": ["r²SCAN relaxation of the perfect crystal, in the DFT code (2 atoms): 7 s on 8 vCPUs (AMD EPYC).", "a search of a boundary's structures on the learned potential PET-MAD (32 atoms): 33 s on 16 vCPUs (Intel Xeon).", "r²SCAN relaxation of a fault, with single points of it and of the perfect crystal, in the DFT code (32 atoms): 157 s on 16 vCPUs (AMD EPYC).", "a search of a guest's sites and forms on the learned potential PET-MAD (192 atoms): 57 s on 16 vCPUs (AMD EPYC).", "r²SCAN runs of the wide cell without a guest, in the DFT code, 2 runs (192 atoms): 26 to 101 s each on 16 vCPUs (AMD EPYC, Intel Xeon).", "r²SCAN relaxation and single point of a guest at one site, in the DFT code, 8 runs (191 atoms): 500 to 1,763 s each on 16 vCPUs (AMD EPYC, Intel Xeon).", "HSE06 single points on r²SCAN's structures, in the DFT code (191 atoms): 1,999 s on 32 vCPUs (Intel Xeon).", "PBEsol search for the perfect crystal's volume, in the DFT code (2 atoms): 4 s on 8 vCPUs (AMD EPYC).", "PBEsol single points on r²SCAN's structures, in the DFT code, 3 runs (191 atoms): 153 to 295 s each on 16 vCPUs (AMD EPYC, AMD EPYC 9755, Intel Xeon 6975P-C)."]}